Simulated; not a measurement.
{"reaction": "CoH(PF3)4 + OH → Co(PF3)4 + H2O", "what": "Abstraction in the gas: OH takes H from Co.", "about": "One reaction of two uncharged molecules in the gas. The first is a precursor for atomic layer or chemical vapour deposition, a fragment of one or the product of its earlier exchanges, and the other a co-reactant, etchant, by-product or radical that it may meet. Such reactions run where doses overlap, and are only analogues of those on a surface. The reaction was listed by rule, so the same pair may react faster in another way, and its molecules may never have been made. Each is taken as a monomer, though some, such as BH3 and many of Al's, dimerise. Formulas show which atoms are joined, and no multiple bonds.", "method": {"program": "PySCF 2.15.1, in Gaussian basis sets with density fitting. Elements beyond Kr have scalar-relativistic core potentials, and lighter ones no relativity.", "search": "The learned potential OrbMol-v2 searched each molecule's shapes, conformers and spins. It sought the path from random guesses with the bonds half made, and by drawing the free molecules together, and followed each saddle down on both sides. Isomers of one complex are taken to interconvert freely.", "structures": "The lowest few forms of each molecule and the lowest path's saddles were relaxed in ωB97X-D3(BJ), in def2-TZVP with def2-SVP on C and H. So were that path's intermediates, and the reactants' complex and the deepest one where the potential binds them by over 34 kJ/mol, in one whole spin. That functional also gave the harmonic vibrations (by finite differences), the dipoles, the Mayer bond orders and the Hirshfeld charges, whose free atoms are spherical, spin-restricted Hartree–Fock ones.", "energies": "Single points on those structures in def2-TZVPD, with no counterpoise correction. ωB97M-V is the main method, and each molecule has the spin that is lowest in it. Open shells are unrestricted, and so is a singlet saddle, pair's complex or molecule with a partly filled d shell, where ωB97X-D3(BJ) finds that lower. Those states were tested for stability only in that functional, from which the others start. The d⁰ molecules of Cr, Ru and Os were tested too, unless a doubt says otherwise, but are taken as open shells only where all four functionals prefer that by 8 kJ/mol or more, since exact exchange favours it. Other singlet molecules are restricted and untested. r²SCAN has no exact exchange, and usually puts barriers too low. Spin–orbit coupling is left out, but for the levels of free O, OH and halogen atoms, which are from separate first-order PBE0 runs in our DFT code.", "thermal_terms": "Ideal gases at 1 bar, of rigid rotors with unscaled harmonic vibrations, each in one conformer. The entropy of modes under about 100 cm⁻¹ is damped by Grimme's formula. All the methods share these terms."}, "known_errors": ["Against measurements on small molecules, ωB97M-V missed three of our five marks. Its reaction enthalpies are off by 7 kJ/mol on average (8%) in 27 cases with no transition metal, which passed, and by 20 (24%) in 14 with one, which missed. Its 16 rates of abstraction are off threefold on average, which passed. Its 12 other rates are off twentyfold, and their changes between like cases by 106%, which missed. The worst are its only two of transition metals: Ti(NMe2)4 with NH3 is ten million times too slow, for no known reason, and Fe(CO)4 with H2, which changes spin, 20,000 times too fast. Its 20 activation energies are off by 7 kJ/mol (42%), which missed. In that order CCSD(T), which lacks that Ti case, is off by 6%, 16%, elevenfold, eightfold and 21%. Four more cases have no calculated rate. Nearly all the rates are of silanes and germanes, and none is of Mo, W, Ru, Rh or Ir, nor of an exchange between centres, a silylation, an addition to an oxo or a transfer of O.", "In 47 random cases with a rate, most of them small, a separate search from other random starts gave one over ten times higher in 1 (2%), by 300,000 times, and over ten times lower in 2.", "DFT refines only the potential's lowest saddle for a stage, unless that fails. "], "molecules": {"CoH(PF3)4": {"spin": "singlet", "reacting_bonds": ["Co–H 1.48 Å, order 0.64"], "charges_e": ["Co -0.29"], "dipole_D": 0.28, "symmetry_number": 3}, "OH": {"spin": "doublet", "dipole_D": 1.75, "symmetry_number": 1}, "Co(PF3)4": {"spin": "doublet", "charges_e": ["Co -0.24"], "dipole_D": 0.35, "symmetry_number": 3}, "H2O": {"spin": "singlet", "reacting_bonds": ["O–H 0.96 Å, order 1.00"], "dipole_D": 2.05, "symmetry_number": 2}}, "reaction_enthalpy_at_298_K_kJ_mol": {"ωB97M-V": -208.8, "PW6B95-D3(BJ)": -214.7, "PBE0-D3(BJ)": -205.4, "r²SCAN-D4": -180.5, "range": "34.2 kJ/mol, 17% of their mean size", "signs": "agree"}, "of_which_zero_point_kJ_mol": 9.4, "reaction_entropy_at_298_K_J_mol_K": 27.6, "ωB97M-V_reaction_free_energy_at_1_bar_kJ_mol": {"100 °C": -218.9, "200 °C": -221.2, "300 °C": -223.4, "400 °C": -225.4}, "paths": [{"whole_spin": "doublet", "tries": 276, "path": "None was found, which doesn't show that the reaction is slow.", "lowest_complexes_found": [{"what": "the products' complex", "enthalpy_over_the_free_reactants_at_298_K_kJ_mol": {"ωB97M-V": -236.7, "PW6B95-D3(BJ)": -242.0, "PBE0-D3(BJ)": -229.9, "r²SCAN-D4": -209.7, "range": "32.3 kJ/mol, 14% of their mean size", "signs": "agree"}, "entropy_at_298_K_J_mol_K": -93.6, "parting": ["Co–H 3.20 Å, order 0.00"], "forming": ["O–H 0.97 Å, order 0.97"], "other_bonds_between_the_two": ["Co–O 2.75 Å, order 0.15"], "charge_on_the_first_reactants_atoms_e": 0.07, "spin_on_them": 0.96}]}], "run_times": ["search over shapes, conformers and spins, with the learned potential OrbMol-v2, 4 runs (2 to 18 atoms): 9 to 55 s each on 4 vCPUs (AMD EPYC, Intel Xeon).", "ωB97X-D3(BJ) relaxations and vibrations, and single points in four functionals, in PySCF, 2 runs (17 to 18 atoms): 4,835 to 12,081 s each on 32 vCPUs (AMD EPYC).", "ωB97X-D3(BJ) relaxations and vibrations, and single points in four functionals, in PySCF, 2 runs (2 to 3 atoms): 7 to 18 s each on 4 vCPUs (AMD EPYC).", "search for a reaction's path, with the learned potential OrbMol-v2, 2 runs (20 atoms): 455 to 1,317 s each on 16 vCPUs (AMD EPYC, Intel Xeon).", "ωB97X-D3(BJ) relaxation of a complex, its vibrations, and single points in four functionals, in PySCF (20 atoms): 14,857 s on 32 vCPUs (Intel Xeon)."]}